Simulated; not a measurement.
{"reaction": "Rh(C2H4)2Cp + PH3 → Rh(C2H4)2(PH2) + CpH", "what": "Protolysis in the gas: the PH2 of PH3 takes the place of Cp on Rh, and that leaves with its H.", "abbreviations": {"CpH": "cyclopentadiene, C5H6", "Cp": "cyclopentadienyl, C5H5"}, "about": "One reaction of two uncharged molecules in the gas. The first is a precursor for atomic layer or chemical vapour deposition, a fragment of one or the product of its earlier exchanges, and the other a co-reactant, etchant, by-product or radical that it may meet. Such reactions run where doses overlap, and are only analogues of those on a surface. The reaction was listed by rule, so the same pair may react faster in another way, and its molecules may never have been made. Each is taken as a monomer, though some, such as BH3 and many of Al's, dimerise. Formulas show which atoms are joined, and no multiple bonds.", "method": {"program": "PySCF 2.15.1, in Gaussian basis sets with density fitting. Elements beyond Kr have scalar-relativistic core potentials, and lighter ones no relativity.", "search": "The learned potential OrbMol-v2 searched each molecule's shapes, conformers and spins. It sought the path from random guesses with the bonds half made, and by drawing the free molecules together, and followed each saddle down on both sides. Isomers of one complex are taken to interconvert freely.", "structures": "The lowest few forms of each molecule and the lowest path's saddles were relaxed in ωB97X-D3(BJ), in def2-TZVP with def2-SVP on C and H. So were that path's intermediates, and the reactants' complex and the deepest one where the potential binds them by over 34 kJ/mol, in one whole spin. That functional also gave the harmonic vibrations (by finite differences), the dipoles, the Mayer bond orders and the Hirshfeld charges, whose free atoms are spherical, spin-restricted Hartree–Fock ones.", "energies": "Single points on those structures in def2-TZVPD, with no counterpoise correction. ωB97M-V is the main method, and each molecule has the spin that is lowest in it. Open shells are unrestricted, and so is a singlet saddle, pair's complex or molecule with a partly filled d shell, where ωB97X-D3(BJ) finds that lower. Those states were tested for stability only in that functional, from which the others start. The d⁰ molecules of Cr, Ru and Os were tested too, unless a doubt says otherwise, but are taken as open shells only where all four functionals prefer that by 8 kJ/mol or more, since exact exchange favours it. Other singlet molecules are restricted and untested. r²SCAN has no exact exchange, and usually puts barriers too low. Spin–orbit coupling is left out, but for the levels of free O, OH and halogen atoms, which are from separate first-order PBE0 runs in our DFT code.", "thermal_terms": "Ideal gases at 1 bar, of rigid rotors with unscaled harmonic vibrations, each in one conformer. The entropy of modes under about 100 cm⁻¹ is damped by Grimme's formula. All the methods share these terms.", "rates": "Transition-state theory from the free reactants over each saddle, with Eckart's tunnelling. That is in series with their meeting, as hard spheres 5 Å across, and with the products' parting, by detailed balance with such a meeting (or for a single product, with its falling apart at kT/h). They're forward rates, in the limit of high pressure, with any complex in a steady state. An error of 10 kJ/mol changes one eightfold at 300 °C. The shared entropies' error can be tenfold too, and isn't in the spread."}, "known_errors": ["Against measurements on small molecules, ωB97M-V missed three of our five marks. Its reaction enthalpies are off by 7 kJ/mol on average (8%) in 27 cases with no transition metal, which passed, and by 20 (24%) in 14 with one, which missed. Its 16 rates of abstraction are off threefold on average, which passed. Its 12 other rates are off twentyfold, and their changes between like cases by 106%, which missed. The worst are its only two of transition metals: Ti(NMe2)4 with NH3 is ten million times too slow, for no known reason, and Fe(CO)4 with H2, which changes spin, 20,000 times too fast. Its 20 activation energies are off by 7 kJ/mol (42%), which missed. In that order CCSD(T), which lacks that Ti case, is off by 6%, 16%, elevenfold, eightfold and 21%. Four more cases have no calculated rate. Nearly all the rates are of silanes and germanes, and none is of Mo, W, Ru, Rh or Ir, nor of an exchange between centres, a silylation, an addition to an oxo or a transfer of O.", "In 47 random cases with a rate, most of them small, a separate search from other random starts gave one over ten times higher in 1 (2%), by 300,000 times, and over ten times lower in 2.", "DFT refines only the potential's lowest saddle for a stage, unless that fails. "], "molecules": {"Rh(C2H4)2Cp": {"spin": "singlet", "reacting_bonds": ["Rh–C 2.20 Å, order 0.46; summed over that group's 5 donor atoms, 1.83"], "charges_e": ["Rh +0.37"], "dipole_D": 0.59, "symmetry_number": 1}, "PH3": {"spin": "singlet", "reacting_bonds": ["H–P 1.42 Å, order 0.98"], "dipole_D": 0.72, "symmetry_number": 3}, "Rh(C2H4)2(PH2)": {"spin": "singlet", "reacting_bonds": ["Rh–P 2.18 Å, order 1.26"], "charges_e": ["Rh +0.29"], "dipole_D": 2.02, "symmetry_number": 1}, "CpH": {"spin": "singlet", "reacting_bonds": ["H–C 1.11 Å, order 0.92"], "dipole_D": 0.49, "symmetry_number": 2}}, "reaction_enthalpy_at_298_K_kJ_mol": {"ωB97M-V": 119.8, "PW6B95-D3(BJ)": 112.3, "PBE0-D3(BJ)": 105.5, "r²SCAN-D4": 103.8, "range": "16.0 kJ/mol, 14% of their mean size", "signs": "agree"}, "of_which_zero_point_kJ_mol": 2.3, "reaction_entropy_at_298_K_J_mol_K": 24.9, "ωB97M-V_reaction_free_energy_at_1_bar_kJ_mol": {"100 °C": 110.1, "200 °C": 107.0, "300 °C": 103.7, "400 °C": 100.4}, "paths": [{"whole_spin": "singlet", "tries": 208, "path": "The lowest found. A lower one may exist.", "stages": [{"saddle_between": "the reactants' complex and the products' complex, by descents on the potential, whose saddle is like this one", "imaginary_mode_cm-1": "1159i", "enthalpy_over_the_free_reactants_at_298_K_kJ_mol": {"ωB97M-V": 144.6, "PW6B95-D3(BJ)": 131.3, "PBE0-D3(BJ)": 113.8, "r²SCAN-D4": 108.3, "range": "36.3 kJ/mol, 29% of their mean size", "signs": "agree"}, "of_which_zero_point_kJ_mol": -3.3, "entropy_at_298_K_J_mol_K": -157.8, "parting": ["Rh–C 2.33 Å, order 0.38; summed over that group's 5 donor atoms, 0.57", "H–P 1.78 Å, order 0.41"], "forming": ["Rh–P 2.29 Å, order 0.85", "H–C 1.34 Å, order 0.49"], "charge_on_the_first_reactants_atoms_e": 0.0, "structure_Å": "Rh 0.00 0.00 0.00; C -1.45 0.64 -1.39; H -2.44 0.68 -0.92; H -1.41 0.04 -2.31; C -0.52 1.67 -1.18; H 0.25 1.88 -1.93; H -0.79 2.53 -0.56; C -0.22 1.32 1.78; H -0.12 2.36 1.44; H 0.55 0.99 2.48; C -1.40 0.64 1.61; H -2.27 1.13 1.16; H -1.62 -0.27 2.18; C 1.99 -3.15 0.37; H 2.15 -4.08 -0.19; C 0.82 -2.77 0.96; H -0.10 -3.35 1.02; C 1.00 -1.44 1.54; H 0.42 -1.07 2.38; C 2.32 -1.03 1.25; H 2.80 -0.12 1.61; C 2.93 -2.03 0.42; H 4.01 -2.12 0.28; P 1.15 -0.93 -1.74; H 2.49 -1.60 -0.77; H 1.39 0.00 -2.78; H 0.34 -1.81 -2.50"}], "lowest_complexes_found": [{"what": "the products' complex", "enthalpy_over_the_free_reactants_at_298_K_kJ_mol": {"ωB97M-V": 39.1, "PW6B95-D3(BJ)": 42.3, "PBE0-D3(BJ)": 28.3, "r²SCAN-D4": 26.8, "range": "15.5 kJ/mol, 45% of their mean size", "signs": "agree"}, "entropy_at_298_K_J_mol_K": -156.0, "parting": ["Rh–C 2.15 Å, order 0.54; summed over that group's 5 donor atoms, 1.24", "H–P 4.76 Å, order 0.00"], "forming": ["Rh–P 2.25 Å, order 1.15", "H–C 1.10 Å, order 0.94"], "charge_on_the_first_reactants_atoms_e": 0.07}]}], "rates": {"°C": [100, 200, 300, 400], "log10_rate_constant_cm3_per_molecule_and_s": {"ωB97M-V": [-34.5, -30.2, -27.3, -25.2], "PW6B95-D3(BJ)": [-32.7, -28.7, -26.1, -24.2], "PBE0-D3(BJ)": [-30.3, -26.8, -24.5, -22.9], "r²SCAN-D4": [-29.6, -26.3, -24.1, -22.5], "range": [4.9, 3.9, 3.2, 2.7]}, "ωB97M-V_log10_chance_per_collision": [-25.1, -20.9, -18.0, -16.0], "ωB97M-V_limited_at_300_°C_by": "a saddle", "ωB97M-V_tunnelling_factor_at_the_highest_saddle": [2.4, 1.7, 1.4, 1.3]}, "run_times": ["search over shapes, conformers and spins, with the learned potential OrbMol-v2, 4 runs (4 to 23 atoms): 14 to 139 s each on 4 vCPUs (AMD EPYC, Intel Xeon).", "ωB97X-D3(BJ) relaxations and vibrations, and single points in four functionals, in PySCF (23 atoms): 2,689 s on 8 vCPUs (Intel Xeon).", "ωB97X-D3(BJ) relaxations and vibrations, and single points in four functionals, in PySCF, 2 runs (4 to 11 atoms): 21 to 154 s each on 4 vCPUs (AMD EPYC).", "ωB97X-D3(BJ) relaxations and vibrations, and single points in four functionals, in PySCF (16 atoms): 2,472 s on 16 vCPUs (Intel Xeon).", "search for a reaction's path, with the learned potential OrbMol-v2, 2 runs (27 atoms): 1,429 to 1,757 s each on 16 vCPUs (AMD EPYC, Intel Xeon).", "ωB97X-D3(BJ) saddle search and vibrations, and single points in four functionals, in PySCF (27 atoms): 2,335 s on 8 vCPUs (AMD EPYC).", "ωB97X-D3(BJ) relaxation of a complex, its vibrations, and single points in four functionals, in PySCF (27 atoms): 3,663 s on 8 vCPUs (AMD EPYC)."]}